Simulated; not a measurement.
{"series": "Wet etching by H₃O⁺ (hydrolysis), with 3 further water molecules: Si(OSiH₃)–OSiH₃, with OH or F on the centre", "what_changes": "the number of F groups on the centre", "about": "These values are gathered from the members' own records, and the series may have further members that aren't given here. A pair of members is compared in the methods that have both. The methods disagree on it if two put it in opposite orders, each by more than any stated margin, and it's otherwise too close to tell if one is within that margin. Signs are counted likewise. A percentage is null where the mean size is within the margin. Agreement between methods doesn't show that they're right.", "quantities": [{"quantity": "the free-energy barrier at 25 °C, in kJ/mol, as the largest rise from the separate reactants, their complex or an intermediate", "methods_and_checks": ["Each cluster is a free molecule, whose name gives the bond that breaks after a dash, or as atoms 1 and 2 of its SMILES, and one step's rate isn't a film's etch rate. The functionals' values are def2-TZVPD single points by PySCF 2.15.1, in SMD water unless another continuum is named, on B3LYP-D4's structures, which a learned potential proposed, and with B3LYP-D4's vibrations. Any CCSD(T) is Psi4 1.11's DLPNO, with MP2's correction to the basis limit and ωB97M-V's solvation. The separate reactants are the cluster alone, and the etchant with its waters, each at 1 mol/L but for water, which is pure. Every method's barrier is along the path whose top is the lowest found by ωB97M-V, though it may start from a minimum beside that path, and every method's highest free energy is on that same path, which needn't be the lowest by the other methods. These calculations missed their check against measurements. ωB97M-V's barriers are 13 kJ/mol (17%) off on average for molecules in water, and order 49 of 53 clearly different pairs rightly, but its differences are about as far off as the measured ones are large. Against films' etch rates it's 27 kJ/mol (30%) off for Si, Ge and their compounds, and 44 (54%) too low for metals' oxides. It orders only 24 of 35 clear pairs of films rightly, and wrongly makes nitride faster than silica in dilute HF, and Ge slower than Si in H₂O₂.", "H₃O⁺ has to stay beside the bond, and one of its own few waters attacks, so its barrier is probably higher than in a bath. ", "Water's own path also runs in such a bath, so a barrier above water's doesn't mean that this etchant slows the step."], "members": [{"member": "Si(OSiH₃)(OH)₂–OSiH₃", "note": "Associative.", "PBE0-D3(BJ)": 87.3, "r²SCAN-D4": 82.5, "LC-ωPBE-D3(BJ)": 86.7, "CCSD(T)": 93.7, "ωB97M-V in C-PCM": 90.9}, {"member": "Si(OSiH₃)(OH)F–OSiH₃", "note": "Associative.", "PBE0-D3(BJ)": 81.1, "r²SCAN-D4": 77.5, "LC-ωPBE-D3(BJ)": 83.9, "ωB97M-V in C-PCM": 92.6}, {"member": "Si(OSiH₃)F₂–OSiH₃", "note": "Associative.", "PBE0-D3(BJ)": 80.3, "r²SCAN-D4": 75.4, "LC-ωPBE-D3(BJ)": 81.2, "CCSD(T)": 90.6, "ωB97M-V in C-PCM": 90.2}]}, {"quantity": "the path's highest free energy above the separate reactants at 25 °C, in kJ/mol", "methods_and_checks": ["Each cluster is a free molecule, whose name gives the bond that breaks after a dash, or as atoms 1 and 2 of its SMILES, and one step's rate isn't a film's etch rate. The functionals' values are def2-TZVPD single points by PySCF 2.15.1, in SMD water unless another continuum is named, on B3LYP-D4's structures, which a learned potential proposed, and with B3LYP-D4's vibrations. Any CCSD(T) is Psi4 1.11's DLPNO, with MP2's correction to the basis limit and ωB97M-V's solvation. The separate reactants are the cluster alone, and the etchant with its waters, each at 1 mol/L but for water, which is pure. Every method's barrier is along the path whose top is the lowest found by ωB97M-V, though it may start from a minimum beside that path, and every method's highest free energy is on that same path, which needn't be the lowest by the other methods. These calculations missed their check against measurements. ωB97M-V's barriers are 13 kJ/mol (17%) off on average for molecules in water, and order 49 of 53 clearly different pairs rightly, but its differences are about as far off as the measured ones are large. Against films' etch rates it's 27 kJ/mol (30%) off for Si, Ge and their compounds, and 44 (54%) too low for metals' oxides. It orders only 24 of 35 clear pairs of films rightly, and wrongly makes nitride faster than silica in dilute HF, and Ge slower than Si in H₂O₂.", "H₃O⁺ has to stay beside the bond, and one of its own few waters attacks, so its barrier is probably higher than in a bath. ", "Water's own path also runs in such a bath, so a barrier above water's doesn't mean that this etchant slows the step."], "members": [{"member": "Si(OSiH₃)(OH)₂–OSiH₃", "PBE0-D3(BJ)": 87.3, "r²SCAN-D4": 82.5, "LC-ωPBE-D3(BJ)": 86.7, "CCSD(T)": 93.7, "ωB97M-V in C-PCM": 90.9}, {"member": "Si(OSiH₃)(OH)F–OSiH₃", "PBE0-D3(BJ)": 81.1, "r²SCAN-D4": 77.5, "LC-ωPBE-D3(BJ)": 83.9, "ωB97M-V in C-PCM": 92.6}, {"member": "Si(OSiH₃)F₂–OSiH₃", "PBE0-D3(BJ)": 80.3, "r²SCAN-D4": 75.4, "LC-ωPBE-D3(BJ)": 81.2, "CCSD(T)": 90.6, "ωB97M-V in C-PCM": 90.2}]}]}